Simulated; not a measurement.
{"material": "amorphous Si₉₂Ti₈ oxide", "family": "silicate, aluminate and oxynitride glasses", "design": {"Al": 0, "Mg": 0, "Sr": 0, "La": 0, "Y": 0, "Sc": 0, "Ta": 0, "Ti": 8, "nitrogen": 0}, "nominal_atomic_percent": {"Si": 30.67, "Ti": 2.67, "O": 66.67}, "method": "One small cell of this glass, which a learned potential quenched from the melt. r²SCAN in the DFT code relaxed the atoms without spin, in a cell whose volume the potential had set, and HSE06 was run on the result. A gap lies between a cell's highest filled and lowest empty levels at Γ, so tail and defect states count. The formation energy is from the elements' crystals and O₂ and N₂ molecules, with no correction. The quench is many orders of magnitude faster than any real melt's, and the glass has no hydrogen or pores, so a deposited film may be denser or lighter. This composition may crystallise or unmix when it is really melted.", "check_against_measurements": "None of these values has been checked against measurements.", "atoms_in_the_cell": {"O": 54, "Si": 25, "Ti": 2}, "shows_crystalline_order": false, "formation_energy_ev_per_atom": -2.897, "r2scan_gap_ev": 2.468, "hse06_gap_ev": 3.767, "relaxation": {"converged": true, "steps": 6, "energy_change_ev": -0.11, "largest_force_left_ev_per_angstrom": 0.033}, "structure_from_the_learned_potential": {"cubic_cell_side_angstrom": 10.796, "positions_angstrom": {"O": [[9.08, 5.937, 2.241], [2.532, 5.87, 4.245], [10.596, 4.426, 0.596], [8.983, 3.016, 4.424], [4.731, 7.112, 8.809], [3.444, 10.301, 1.704], [6.67, 4.892, 1.989], [8.517, 10.501, 7.724], [7.351, 9.894, 5.545], [8.813, 0.587, 3.699], [9.095, 1.761, 9.086], [2.855, 7.891, 2.163], [0.893, 9.293, 1.157], [6.549, 0.995, 9.079], [0.422, 1.954, 10.54], [1.091, 1.132, 5.298], [2.485, 6.981, 10.48], [6.931, 8.494, 7.924], [0.943, 6.224, 2.064], [2.591, 2.437, 6.887], [6.539, 3.094, 0.077], [2.608, 8.499, 8.103], [3.838, 0.142, 7.633], [0.022, 4.734, 4.197], [6.353, 4.016, 5.661], [0.167, 7.207, 4.59], [9.055, 8.102, 6.45], [7.516, 2.047, 6.924], [8.765, 5.026, 6.032], [2.65, 9.776, 5.718], [9.055, 8.789, 3.903], [10.437, 10.308, 9.765], [0.07, 9.621, 5.599], [5.006, 1.675, 5.705], [5.9, 9.556, 0.646], [3.757, 9.211, 10.183], [3.847, 3.403, 10.327], [6.365, 6.318, 6.719], [7.396, 2.405, 2.452], [4.731, 8.528, 6.621], [3.379, 5.28, 1.419], [0.02, 3.293, 6.395], [10.144, 2.32, 2.133], [0.589, 1.212, 7.961], [1.957, 3.09, 1.489], [6.944, 7.449, 1.895], [4.728, 3.113, 1.993], [8.558, 9.334, 0.97], [1.568, 10.047, 3.451], [4.515, 0.897, 10.677], [7.249, 6.123, 4.205], [5.033, 2.7, 7.809], [10.207, 7.116, 0.109], [6.849, 9.833, 2.977]], "Si": [[10.009, 8.353, 5.141], [3.454, 3.672, 1.088], [7.962, 9.236, 6.918], [7.074, 9.032, 1.589], [1.351, 10.36, 4.996], [0.389, 2.938, 1.02], [9.857, 4.032, 5.301], [8.848, 2.095, 3.118], [7.488, 6.117, 2.596], [2.495, 6.592, 1.304], [10.298, 5.91, 1.185], [5.673, 7.547, 7.525], [8.005, 10.039, 4.06], [3.457, 9.432, 7.046], [7.893, 1.113, 8.234], [4.444, 10.2, 0.43], [3.969, 1.63, 6.995], [6.118, 2.654, 6.445], [1.019, 2.041, 6.647], [2.195, 9.399, 2.132], [7.207, 5.41, 5.659], [1.034, 5.976, 3.984], [6.326, 3.357, 1.671], [10.553, 1.089, 9.351], [3.386, 7.867, 9.413]], "Ti": [[10.184, 9.009, 0.212], [5.313, 2.255, 9.835]]}}, "structure_relaxed_by_dft": {"cubic_cell_side_angstrom": 10.796, "positions_angstrom": {"O": [[9.082, 5.894, 2.202], [2.564, 5.934, 4.167], [10.589, 4.431, 0.544], [8.962, 3.056, 4.403], [4.735, 7.115, 8.8], [3.456, 10.322, 1.731], [6.653, 4.884, 2.014], [8.526, 10.498, 7.753], [7.381, 9.941, 5.554], [8.836, 0.609, 3.706], [9.13, 1.789, 9.05], [2.853, 7.902, 2.121], [0.894, 9.32, 1.153], [6.584, 1.037, 9.117], [0.433, 1.946, 10.534], [1.055, 1.106, 5.283], [2.481, 6.963, 10.46], [6.896, 8.534, 7.917], [0.914, 6.234, 2.027], [2.591, 2.429, 6.819], [6.487, 3.08, 0.114], [2.625, 8.521, 8.125], [3.864, 0.149, 7.587], [0.081, 4.71, 4.234], [6.356, 4.031, 5.686], [0.138, 7.176, 4.61], [9.02, 8.099, 6.446], [7.512, 2.033, 6.921], [8.791, 5.02, 6.052], [2.639, 9.769, 5.723], [9.06, 8.807, 3.909], [10.431, 10.313, 9.754], [0.062, 9.593, 5.631], [5.021, 1.7, 5.676], [5.928, 9.538, 0.673], [3.781, 9.179, 10.224], [3.819, 3.361, 10.363], [6.395, 6.341, 6.714], [7.356, 2.396, 2.471], [4.72, 8.515, 6.604], [3.352, 5.272, 1.387], [10.794, 3.251, 6.397], [10.094, 2.353, 2.096], [0.64, 1.195, 7.963], [1.916, 3.102, 1.514], [6.982, 7.45, 1.914], [4.688, 3.124, 2.029], [8.585, 9.353, 0.986], [1.547, 10.001, 3.46], [4.535, 0.87, 10.697], [7.312, 6.111, 4.217], [5.024, 2.674, 7.809], [10.173, 7.136, 0.086], [6.866, 9.856, 2.985]], "Si": [[9.99, 8.331, 5.15], [3.42, 3.661, 1.104], [7.953, 9.248, 6.924], [7.109, 9.031, 1.618], [1.33, 10.337, 5.003], [0.368, 2.951, 1.003], [9.869, 4.03, 5.301], [8.829, 2.113, 3.106], [7.508, 6.096, 2.604], [2.466, 6.582, 1.291], [10.294, 5.911, 1.138], [5.667, 7.554, 7.514], [8.023, 10.059, 4.068], [3.456, 9.428, 7.041], [7.901, 1.12, 8.243], [4.468, 10.179, 0.465], [3.975, 1.637, 6.949], [6.112, 2.657, 6.452], [1.021, 2.02, 6.625], [2.201, 9.396, 2.13], [7.236, 5.41, 5.676], [1.057, 5.982, 3.996], [6.28, 3.351, 1.702], [10.566, 1.092, 9.332], [3.389, 7.858, 9.422]], "Ti": [[10.193, 9.022, 0.218], [5.294, 2.239, 9.852]]}}, "run_times": ["a learned potential's quench at 7 K/ps in LAMMPS, 4 melts to a run, 4 runs (399 atoms): 3,193 to 4,071 s each on 4 vCPUs (AMD EPYC, Intel Xeon).", "a learned potential's quench of 6 small cells in LAMMPS (81 atoms): 198 s on 4 vCPUs (Intel Xeon).", "r²SCAN relaxation, 6 runs (81 atoms): 24 to 135 s each on 16 vCPUs (AMD EPYC, Intel Xeon).", "r²SCAN single point, 6 runs (81 atoms): 4 to 68 s each on 16 vCPUs (AMD EPYC, Intel Xeon).", "HSE06 single point, 6 runs (81 atoms): 13 to 21 s each on 16 vCPUs (AMD EPYC)."]}